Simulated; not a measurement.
{"material": "Fm-3m TiN(100) on R-3m SrCN₂(01-12)", "family": "metals on semiconductors and insulators", "design": {"substrate": "SrCN2", "film": "TiN", "fit": 1}, "method": "One abrupt interface between two stoichiometric slabs in vacuum, at 0 K, with the film strained to the substrate. Indices are on the axes of each space group's standard setting. Each crystal was relaxed beforehand in r²SCAN+rVV10 in VASP. The learned potential PET-MAD ranked its faces and endings, and with D3 chose the arrangement, and but for magnetic metals and some other magnets set the film's thinning and inner displacements and each slab's far face, which DFT holds as they are. r²SCAN+rVV10 in our DFT code (PAW, 480 eV, dipole correction) relaxed up to 6 Å on each side of the interface, and the same atoms of each slab alone, for up to three pairs of endings. The values are those of the pair with the highest work of separation less the cost of its two cuts, which is the potential's less what the bare slabs gain in DFT. Band edges are those of the unstrained bulk crystals in HSE06, plus any spin–orbit shift from r²SCAN in VASP, lined up by the atoms' potentials in each slab's middle, and followed to the interface along any field there.", "check_against_measurements": {"summary": "The barriers were compared with published measurements on 249 pairs, whatever face was measured and with a pair's two barriers related by its measured gap, and were 0.45 eV off for electrons and 0.53 for holes (root mean square), with the largest misses on wide gaps. Their differences between two substrates under one metal beat predicting none, though for electrons only narrowly without the gaps of over 5 eV, but those between two metals on one substrate didn't: they were 0.44 eV off against 0.38, though 70% of those measured at 0.2 eV or more had the right sign. The works were compared with those of 62 pairs, mostly from liquid drops on ceramics or glass and then raised by 28% (the median by which the solid metals' calculated surface energies exceed their liquids' measured surface tensions), and were 0.76 J/m² too high on average, most of all on nitrides, SiC and diamond, and their differences were worse than predicting none (1.04 against 0.54 J/m²). The dipole is unchecked. Where two metals' barriers were calculated to differ by 0.65 eV or more, the measured difference was typically a third of that, so a ranking of metals is the calculation's, and may not hold in real contacts. The 25 electron barriers that were calculated at 0.6 eV or less, with 1.5 eV or more for holes, were 0.5 eV too low on average. About a fifth of the library was added after this comparison: most of its magnets, ordered alloys and semimetals, every crystal of over 24 atoms, and those with Pr, Nd or a noble gas. Eleven electron barriers with those metals, seven of them Cr's, were then 0.77 eV off, or 0.43 without Cr on BN, which was 2.2 eV too low. Three more were stopped unfinished.", "properties": {"electron barrier": {"bar": "missed, with an error in a change of substrate of 0.63 eV, against a bar of 0.40 and 1.31 for predicting no change", "least_change_taken_as_resolved": "0.65 eV"}, "hole barrier": {"bar": "missed, with an error in a change of substrate of 0.80 eV, against a bar of 0.40 and 1.71 for predicting no change", "least_change_taken_as_resolved": "0.8 eV"}}, "failed": {"a barrier's change between two metals on one substrate": "an error of 0.44 eV, against a bar of 0.40 and 0.38 for predicting no change", "work of separation": "an error in a change of 1.04 J/m², against a bar of 0.45 and 0.54 for predicting no change"}}, "known_limit": "Against measurements of liquid metals on crystals with a gap, this method's works of separation did worse than predicting no change. They are those of ideal, clean faces, and can be many times the measured ones, above all on diamond, SiC and nitrides. Our DFT code often warns that a k-mesh, which is shifted off Γ, lacks the crystal's symmetry. For 107 bulk crystals with that warning, the HSE06 gaps were within 0.1 eV of VASP's. Its effect on the slabs is untested.", "warnings": ["Nothing tests how far the two crystals would react in time, or whether this interface could be grown. Other faces, endings or oxygen contents can give very different values."], "caution": "Some of these results are doubtful; see the notes after them.", "substrate": {"formula": "SrCN2", "space_group": "R-3m", "lattice_lengths_A": [3.952, 3.952, 15.122], "face": "(01-12)", "cells_in_the_ending": 1, "outer_planes_before_relaxing": "N, SrC at 0.5 Å, N at 1.0 Å", "on_the_relaxed_bare_face": "each element's outermost atom lies at a depth of 0.0 Å for N, 0.4 Å for C and 0.4 Å for Sr", "hse06_gap_eV": 4.41, "r2scan_rvv10_gap_without_spin_orbit_coupling_eV": 3.46, "spin_orbit_coupling_included": true, "bare_ionisation_energy_eV": 5.08, "bare_electron_affinity_eV": 0.68}, "film": {"formula": "TiN", "space_group": "Fm-3m", "lattice_lengths_A": [4.233, 4.233, 4.233], "face": "(100)", "cells_in_the_ending": 1, "outer_planes_before_relaxing": "TiN, TiN at 2.1 Å", "on_the_relaxed_bare_face": "each element's outermost atom lies at a depth of 0.0 Å for N and 0.2 Å for Ti", "note": "The lattice lengths are the unstrained crystal's, and the bare levels the strained film's.", "bare_work_function_eV": 2.88}, "fit": "12 cells of TiN(100) on 5 of SrCN₂(01-12), with [01-3] along [20-2-1], in 109.3 Å² and 264 atoms; the film is strained by +3.4% and −1.6% in the plane and −0.1% along its normal", "values": {"electron_barrier_eV": 1.25, "hole_barrier_eV": 3.16, "work_of_separation_J_per_m2": 0.6, "shortest_distance_across_A": 2.22, "interface_dipole_eV": 0.95}, "standard_errors": {}, "definitions": {"electron_barrier_eV": "The substrate's conduction edge less the Fermi level.", "hole_barrier_eV": "The Fermi level less the substrate's valence edge.", "work_of_separation_J_per_m2": "The energy to part the interface into two relaxed slabs, with the film still strained.", "shortest_distance_across_A": "The shortest distance between an atom of the substrate and one of the film.", "interface_dipole_eV": "How far joining raises the film's levels against the substrate's, from where a common vacuum level puts them."}, "search": ["the learned potential PET-MAD, with D3's dispersion, relaxed 32 placings, and has a work of separation of 0.84 J/m² for this one", "SrCN₂ ends, before relaxing and in one cell of its face, in N, SrC at 0.5 Å, N at 1.0 Å", "TiN ends, before relaxing and in one cell of its face, in TiN, TiN at 2.1 Å"], "other_endings": [], "bonding": "shortest distance across 2.22 Å (Ti–N, the film's atom first); contacts within 1.17 times their covalent radii and 0.7 Å of both atoms' shortest: Ti–N 4.6 per nm² at 2.22–2.48 Å, N–Sr 2.7 per nm² at 2.70–2.89 Å, Ti–Sr 4.6 per nm² at 3.18–3.73 Å", "structure": {"cell_A": [[3.952, 5.533, 0.0], [-11.857, 11.066, 0.0], [0.0, 0.0, 43.2]], "symbols": "N Sr C N N Sr C N N Sr C N N Sr C N N Sr C N N Sr C N N Sr C N N Sr C N N Sr C N N Sr C N N Sr C N N Sr C N N Sr C N N Sr C N N Sr C N N Sr C N N Sr C N N Sr C N N Sr C N N Sr C N N Sr C N N Sr C N N Sr C N N Sr C N N Sr C N N Sr C N N Sr C N N Sr C N N Sr C N N Sr C N Ti N Ti N Ti N Ti N Ti N Ti N Ti N Ti N Ti N Ti N Ti N Ti N Ti N Ti N Ti N Ti N Ti N Ti N Ti N Ti N Ti N Ti N Ti N Ti N Ti N Ti N Ti N Ti N Ti N Ti N Ti N Ti N Ti N Ti N Ti N Ti N Ti N Ti N Ti N Ti N Ti N Ti N Ti N Ti N Ti N Ti N Ti N Ti N Ti N Ti N Ti N Ti N Ti N Ti N Ti N Ti N Ti N Ti N Ti N Ti N Ti N Ti N Ti N Ti N Ti N Ti N Ti N Ti N Ti N Ti N Ti N Ti N", "substrate_atoms": 120, "positions_from_the_learned_potential_A": [[-7.9, 7.83, 6.93], [-9.88, 9.38, 7.33], [-7.9, 12.2, 7.29], [-7.9, 11.02, 7.67], [-9.88, 9.29, 9.89], [-7.9, 16.46, 10.33], [-5.93, 13.69, 10.37], [-5.93, 12.56, 10.85], [-7.9, 10.72, 12.96], [-5.93, 12.36, 13.47], [-7.9, 15.13, 13.47], [-7.9, 14.01, 13.98], [-5.93, 12.13, 16.08], [-7.9, 13.78, 16.59], [-9.88, 11.01, 16.59], [-9.88, 9.89, 17.1], [-7.91, 7.97, 19.33], [-9.84, 9.79, 19.65], [-7.84, 12.54, 19.7], [-7.82, 11.4, 20.15], [-9.83, 9.92, 22.21], [-7.84, 11.45, 22.72], [-6.21, 14.48, 22.86], [-6.58, 13.5, 23.51], [0.0, 7.83, 6.93], [-1.97, 9.38, 7.33], [-3.95, 6.67, 7.29], [-3.95, 5.49, 7.67], [-1.98, 9.29, 9.89], [-3.95, 10.93, 10.33], [-1.98, 8.16, 10.37], [-1.98, 7.03, 10.85], [-3.95, 5.19, 12.96], [-1.98, 6.83, 13.47], [-3.95, 9.6, 13.47], [-3.95, 8.48, 13.98], [-1.98, 6.6, 16.08], [-3.95, 8.24, 16.59], [-1.98, 11.01, 16.59], [-1.98, 9.89, 17.1], [0.09, 8.14, 19.22], [-2.0, 9.57, 19.65], [-4.11, 6.92, 19.72], [-4.18, 5.81, 20.25], [-1.61, 9.8, 23.42], [-4.01, 6.19, 22.74], [-1.76, 8.74, 22.79], [-1.95, 7.73, 22.13], [-3.95, 7.83, 6.93], [-5.93, 9.38, 7.33], [-3.95, 12.2, 7.29], [-3.95, 11.02, 7.67], [-5.93, 9.29, 9.89], [-7.9, 10.93, 10.33], [-5.93, 8.16, 10.37], [-5.93, 7.03, 10.85], [-3.95, 10.72, 12.96], [-5.93, 6.83, 13.47], [-7.9, 9.6, 13.47], [-7.9, 8.48, 13.98], [-5.93, 6.6, 16.08], [-7.9, 8.24, 16.59], [-5.93, 11.01, 16.59], [-5.93, 9.89, 17.1], [-4.01, 8.03, 19.21], [-5.95, 9.7, 19.67], [-3.93, 12.39, 19.84], [-3.91, 11.27, 20.36], [-6.04, 9.54, 22.43], [-3.91, 10.91, 22.88], [-6.28, 8.45, 22.93], [-6.46, 7.33, 23.42], [-7.9, 13.37, 6.93], [1.98, 3.84, 7.33], [0.0, 1.14, 7.29], [-7.9, 16.56, 7.67], [1.98, 3.76, 9.89], [0.0, 5.4, 10.33], [-9.88, 13.69, 10.37], [-9.88, 12.56, 10.85], [-7.9, 16.25, 12.96], [-9.88, 12.36, 13.47], [-0.0, 4.07, 13.47], [0.0, 2.94, 13.98], [-9.88, 12.13, 16.08], [0.0, 2.71, 16.59], [1.98, 5.48, 16.59], [1.98, 4.35, 17.1], [-7.88, 13.69, 19.26], [2.0, 4.21, 19.69], [-0.04, 1.51, 19.73], [-0.03, 0.37, 20.19], [1.94, 4.22, 22.62], [0.02, 0.49, 22.68], [2.02, 3.06, 23.01], [-9.77, 12.95, 23.38], [0.0, 2.3, 6.93], [-1.97, 3.84, 7.33], [0.0, 6.67, 7.29], [0.0, 5.49, 7.67], [-1.98, 3.76, 9.89], [-3.95, 5.4, 10.33], [-1.98, 2.62, 10.37], [1.98, 7.03, 10.85], [-0.0, 5.19, 12.96], [1.98, 6.83, 13.47], [-3.95, 4.07, 13.47], [0.0, 8.48, 13.98], [1.98, 6.6, 16.08], [-0.0, 8.24, 16.59], [-1.98, 5.48, 16.59], [-1.98, 4.35, 17.1], [-0.05, 2.66, 19.3], [-1.99, 4.37, 19.67], [0.11, 7.02, 19.7], [0.13, 5.89, 20.18], [-2.03, 4.54, 22.35], [0.05, 6.06, 22.67], [-1.92, 3.44, 22.87], [-1.79, 2.33, 23.4], [0.42, 2.09, 36.09], [3.71, 5.55, 36.27], [3.71, 5.55, 34.1], [0.42, 2.09, 34.12], [0.42, 2.09, 32.02], [3.71, 5.55, 32.0], [3.71, 5.54, 29.9], [0.41, 2.08, 29.92], [0.4, 2.08, 27.8], [3.7, 5.52, 27.83], [3.69, 5.49, 25.91], [0.38, 2.06, 25.69], [-0.9, 4.85, 36.09], [-1.55, 2.78, 36.27], [-1.56, 2.78, 34.1], [-0.9, 4.85, 34.12], [-0.9, 4.85, 32.02], [-1.56, 2.78, 32.0], [-1.56, 2.78, 29.88], [-0.9, 4.85, 29.92], [-0.91, 4.8, 27.8], [-1.57, 2.76, 27.76], [-1.59, 2.69, 25.65], [-0.89, 4.87, 25.61], [1.74, 6.24, 36.09], [1.08, 4.16, 36.27], [1.08, 4.16, 34.1], [1.74, 6.24, 34.12], [1.74, 6.24, 32.02], [1.08, 4.16, 32.0], [1.07, 4.15, 29.89], [1.73, 6.23, 29.93], [1.73, 6.25, 27.82], [1.08, 4.15, 27.8], [1.07, 4.17, 25.83], [1.72, 6.18, 25.68], [-2.22, 7.62, 36.09], [-2.87, 5.55, 36.27], [-2.88, 5.55, 34.1], [-2.22, 7.62, 34.12], [-2.22, 7.62, 32.02], [-2.87, 5.55, 32.0], [-2.88, 5.54, 29.88], [-2.22, 7.62, 29.92], [-2.21, 7.66, 27.81], [-2.87, 5.55, 27.81], [-2.83, 5.53, 25.86], [-2.21, 7.61, 25.63], [-3.53, 3.47, 36.09], [-0.24, 6.93, 36.27], [-0.24, 6.93, 34.1], [-3.53, 3.47, 34.12], [-3.53, 3.47, 32.02], [-0.24, 6.93, 32.0], [-0.24, 6.94, 29.89], [-3.54, 3.47, 29.92], [-3.54, 3.47, 27.8], [-0.25, 6.92, 27.82], [-0.26, 6.93, 25.89], [-3.54, 3.46, 25.68], [-6.17, 9.0, 36.09], [-6.82, 6.93, 36.27], [-6.83, 6.93, 34.1], [-6.17, 9.0, 34.12], [-6.17, 9.0, 32.02], [-6.83, 6.93, 32.0], [-6.82, 6.93, 29.88], [-6.17, 9.01, 29.93], [-6.18, 8.98, 27.83], [-6.82, 6.94, 27.77], [-6.78, 7.03, 25.69], [-6.16, 9.05, 25.71], [-3.53, 10.39, 36.09], [-4.19, 8.31, 36.27], [-4.19, 8.31, 34.1], [-3.53, 10.39, 34.12], [-3.53, 10.39, 32.02], [-4.19, 8.31, 32.0], [-4.19, 8.32, 29.89], [-3.53, 10.39, 29.91], [-3.49, 10.43, 27.77], [-4.18, 8.32, 27.81], [-4.17, 8.33, 25.86], [-3.57, 10.41, 25.59], [-4.85, 6.24, 36.09], [-1.55, 9.7, 36.27], [-1.56, 9.7, 34.1], [-4.85, 6.24, 34.12], [-4.85, 6.24, 32.02], [-1.56, 9.7, 32.0], [-1.56, 9.7, 29.87], [-4.85, 6.24, 29.91], [-4.87, 6.21, 27.78], [-1.55, 9.7, 27.75], [-1.54, 9.71, 25.64], [-4.79, 6.27, 25.63], [-7.49, 11.77, 36.09], [-8.14, 9.7, 36.27], [-8.15, 9.7, 34.1], [-7.48, 11.77, 34.12], [-7.49, 11.77, 32.02], [-8.14, 9.7, 32.0], [-8.15, 9.69, 29.89], [-7.49, 11.77, 29.91], [-7.52, 11.81, 27.78], [-8.15, 9.7, 27.81], [-8.16, 9.69, 25.86], [-7.5, 11.73, 25.6], [-4.85, 13.15, 36.09], [-5.51, 11.08, 36.27], [-5.51, 11.08, 34.1], [-4.85, 13.15, 34.12], [-4.85, 13.15, 32.02], [-5.51, 11.08, 32.0], [-5.51, 11.09, 29.89], [-4.85, 13.15, 29.92], [-4.85, 13.15, 27.81], [-5.51, 11.08, 27.81], [-5.53, 11.06, 25.88], [-4.82, 13.16, 25.71], [-8.8, 14.54, 36.09], [-9.46, 12.46, 36.27], [-9.46, 12.46, 34.1], [-8.8, 14.54, 34.12], [-8.8, 14.54, 32.02], [-9.46, 12.46, 32.0], [-9.46, 12.46, 29.87], [-8.8, 14.53, 29.92], [-8.8, 14.48, 27.81], [-9.48, 12.45, 27.76], [-9.53, 12.5, 25.67], [-8.81, 14.55, 25.69], [-10.12, 10.39, 36.09], [-6.82, 13.85, 36.27], [-6.83, 13.85, 34.1], [-10.12, 10.39, 34.12], [-10.12, 10.39, 32.02], [-6.83, 13.85, 32.0], [-6.83, 13.84, 29.88], [-10.12, 10.38, 29.92], [-10.12, 10.38, 27.79], [-6.82, 13.84, 27.76], [-6.81, 13.81, 25.62], [-10.15, 10.39, 25.61]], "relaxed_positions_A": [[-7.9, 7.83, 6.93], [-9.88, 9.38, 7.33], [-7.9, 12.2, 7.29], [-7.9, 11.02, 7.67], [-9.88, 9.29, 9.89], [-7.9, 16.46, 10.33], [-5.93, 13.69, 10.37], [-5.93, 12.56, 10.85], [-7.9, 10.72, 12.96], [-5.93, 12.36, 13.47], [-7.9, 15.13, 13.47], [-7.9, 14.01, 13.98], [-5.93, 12.13, 16.08], [-7.9, 13.78, 16.59], [-9.88, 11.01, 16.59], [-9.88, 9.89, 17.1], [-7.91, 7.92, 19.24], [-9.84, 9.73, 19.66], [-7.84, 12.48, 19.63], [-7.82, 11.34, 20.08], [-9.84, 9.91, 22.16], [-7.85, 11.38, 22.72], [-6.22, 14.42, 22.76], [-6.57, 13.42, 23.36], [0.0, 7.83, 6.93], [-1.97, 9.38, 7.33], [-3.95, 6.67, 7.29], [-3.95, 5.49, 7.67], [-1.98, 9.29, 9.89], [-3.95, 10.93, 10.33], [-1.98, 8.16, 10.37], [-1.98, 7.03, 10.85], [-3.95, 5.19, 12.96], [-1.98, 6.83, 13.47], [-3.95, 9.6, 13.47], [-3.95, 8.48, 13.98], [-1.98, 6.6, 16.08], [-3.95, 8.24, 16.59], [-1.98, 11.01, 16.59], [-1.98, 9.89, 17.1], [0.11, 8.09, 19.16], [-1.99, 9.46, 19.72], [-4.13, 6.85, 19.64], [-4.21, 5.74, 20.16], [-1.61, 9.75, 23.25], [-4.03, 6.18, 22.72], [-1.77, 8.7, 22.62], [-1.98, 7.69, 21.95], [-3.95, 7.83, 6.93], [-5.93, 9.38, 7.33], [-3.95, 12.2, 7.29], [-3.95, 11.02, 7.67], [-5.93, 9.29, 9.89], [-7.9, 10.93, 10.33], [-5.93, 8.16, 10.37], [-5.93, 7.03, 10.85], [-3.95, 10.72, 12.96], [-5.93, 6.83, 13.47], [-7.9, 9.6, 13.47], [-7.9, 8.48, 13.98], [-5.93, 6.6, 16.08], [-7.9, 8.24, 16.59], [-5.93, 11.01, 16.59], [-5.93, 9.89, 17.1], [-4.03, 7.97, 19.14], [-5.95, 9.64, 19.68], [-3.92, 12.33, 19.76], [-3.9, 11.21, 20.27], [-6.0, 9.52, 22.29], [-3.9, 10.88, 22.86], [-6.25, 8.41, 22.77], [-6.44, 7.3, 23.24], [-7.9, 13.37, 6.93], [1.98, 3.84, 7.33], [0.0, 1.14, 7.29], [-7.9, 16.56, 7.67], [1.98, 3.76, 9.89], [0.0, 5.4, 10.33], [-9.88, 13.69, 10.37], [-9.88, 12.56, 10.85], [-7.9, 16.25, 12.96], [-9.88, 12.36, 13.47], [0.0, 4.07, 13.47], [0.0, 2.94, 13.98], [-9.88, 12.13, 16.08], [0.0, 2.71, 16.59], [1.98, 5.48, 16.59], [1.98, 4.35, 17.1], [-7.87, 13.63, 19.19], [2.0, 4.14, 19.74], [-0.03, 1.46, 19.66], [-0.02, 0.31, 20.1], [1.94, 4.21, 22.45], [0.02, 0.47, 22.68], [2.02, 3.03, 22.83], [-9.77, 12.93, 23.19], [0.0, 2.3, 6.93], [-1.97, 3.84, 7.33], [0.0, 6.67, 7.29], [0.0, 5.49, 7.67], [-1.98, 3.76, 9.89], [-3.95, 5.4, 10.33], [-1.98, 2.62, 10.37], [1.98, 7.03, 10.85], [0.0, 5.19, 12.96], [1.98, 6.83, 13.47], [-3.95, 4.07, 13.47], [0.0, 8.48, 13.98], [1.98, 6.6, 16.08], [0.0, 8.24, 16.59], [-1.98, 5.48, 16.59], [-1.98, 4.35, 17.1], [-0.05, 2.61, 19.23], [-2.0, 4.32, 19.71], [0.12, 6.95, 19.63], [0.12, 5.82, 20.11], [-2.08, 4.52, 22.32], [0.03, 5.99, 22.67], [-1.98, 3.37, 22.73], [-1.87, 2.22, 23.15], [0.41, 2.01, 35.97], [3.7, 5.47, 36.14], [3.7, 5.47, 33.98], [0.41, 2.01, 34.0], [0.41, 2.01, 31.9], [3.7, 5.47, 31.87], [3.7, 5.46, 29.77], [0.41, 2.0, 29.81], [0.41, 2.0, 27.69], [3.69, 5.44, 27.7], [3.68, 5.39, 25.78], [0.37, 1.98, 25.56], [-0.91, 4.78, 35.97], [-1.57, 2.7, 36.14], [-1.57, 2.7, 33.98], [-0.91, 4.78, 34.0], [-0.91, 4.78, 31.9], [-1.57, 2.7, 31.87], [-1.57, 2.7, 29.77], [-0.91, 4.77, 29.81], [-0.92, 4.7, 27.7], [-1.57, 2.69, 27.65], [-1.59, 2.61, 25.58], [-0.89, 4.79, 25.48], [1.73, 6.16, 35.97], [1.07, 4.09, 36.14], [1.07, 4.08, 33.98], [1.73, 6.16, 34.0], [1.73, 6.16, 31.9], [1.07, 4.09, 31.87], [1.05, 4.07, 29.76], [1.72, 6.15, 29.81], [1.73, 6.2, 27.72], [1.07, 4.08, 27.68], [1.05, 4.09, 25.72], [1.7, 6.11, 25.55], [-2.23, 7.54, 35.97], [-2.88, 5.47, 36.14], [-2.89, 5.47, 33.98], [-2.23, 7.54, 34.0], [-2.23, 7.54, 31.9], [-2.88, 5.47, 31.87], [-2.88, 5.46, 29.76], [-2.23, 7.55, 29.81], [-2.21, 7.6, 27.71], [-2.87, 5.48, 27.68], [-2.83, 5.43, 25.74], [-2.22, 7.53, 25.51], [-3.54, 3.39, 35.97], [-0.25, 6.85, 36.14], [-0.25, 6.85, 33.98], [-3.54, 3.39, 34.0], [-3.54, 3.39, 31.9], [-0.25, 6.85, 31.87], [-0.25, 6.87, 29.77], [-3.54, 3.4, 29.81], [-3.55, 3.4, 27.7], [-0.26, 6.84, 27.7], [-0.26, 6.89, 25.77], [-3.54, 3.39, 25.57], [-6.18, 8.92, 35.97], [-6.83, 6.85, 36.14], [-6.84, 6.85, 33.98], [-6.18, 8.93, 34.0], [-6.18, 8.93, 31.9], [-6.84, 6.85, 31.87], [-6.83, 6.85, 29.76], [-6.18, 8.93, 29.82], [-6.18, 8.89, 27.73], [-6.83, 6.86, 27.66], [-6.78, 6.96, 25.62], [-6.17, 8.97, 25.61], [-3.54, 10.31, 35.97], [-4.2, 8.24, 36.14], [-4.2, 8.23, 33.98], [-3.54, 10.31, 34.0], [-3.54, 10.31, 31.9], [-4.2, 8.24, 31.87], [-4.2, 8.24, 29.76], [-3.54, 10.32, 29.8], [-3.5, 10.36, 27.68], [-4.19, 8.25, 27.68], [-4.18, 8.25, 25.74], [-3.57, 10.33, 25.48], [-4.86, 6.16, 35.97], [-1.57, 9.62, 36.14], [-1.57, 9.62, 33.98], [-4.86, 6.16, 34.0], [-4.86, 6.16, 31.9], [-1.57, 9.62, 31.87], [-1.58, 9.63, 29.76], [-4.86, 6.16, 29.8], [-4.87, 6.13, 27.68], [-1.56, 9.63, 27.64], [-1.56, 9.65, 25.56], [-4.8, 6.18, 25.51], [-7.5, 11.69, 35.97], [-8.15, 9.62, 36.14], [-8.16, 9.62, 33.98], [-7.5, 11.69, 34.0], [-7.5, 11.69, 31.9], [-8.15, 9.62, 31.87], [-8.16, 9.61, 29.76], [-7.5, 11.69, 29.8], [-7.52, 11.74, 27.68], [-8.15, 9.63, 27.69], [-8.18, 9.59, 25.74], [-7.51, 11.65, 25.49], [-4.86, 13.07, 35.97], [-5.52, 11.0, 36.14], [-5.52, 11.0, 33.98], [-4.86, 13.08, 34.0], [-4.86, 13.08, 31.9], [-5.52, 11.0, 31.87], [-5.51, 11.01, 29.77], [-4.86, 13.08, 29.81], [-4.86, 13.07, 27.71], [-5.52, 11.0, 27.69], [-5.54, 10.98, 25.76], [-4.83, 13.08, 25.6], [-8.81, 14.46, 35.97], [-9.47, 12.39, 36.14], [-9.47, 12.38, 33.98], [-8.81, 14.46, 34.0], [-8.81, 14.46, 31.9], [-9.47, 12.38, 31.87], [-9.46, 12.4, 29.75], [-8.81, 14.46, 29.81], [-8.81, 14.4, 27.71], [-9.49, 12.37, 27.65], [-9.51, 12.47, 25.6], [-8.82, 14.46, 25.58], [-10.13, 10.31, 35.97], [-6.83, 13.77, 36.14], [-6.84, 13.77, 33.98], [-10.13, 10.31, 34.0], [-10.13, 10.31, 31.9], [-6.84, 13.77, 31.87], [-6.84, 13.75, 29.77], [-10.13, 10.31, 29.8], [-10.14, 10.29, 27.69], [-6.83, 13.76, 27.65], [-6.82, 13.71, 25.54], [-10.16, 10.29, 25.52]], "largest_force_eV_per_A": 0.201}, "notes_on_the_results": {"warnings": ["The joined cell has rearranged, moving an atom of N in SrCN₂ by 1.5 Å, and another search could end elsewhere."]}, "run_times": ["structure search with the learned potential PET-MAD and D3 (264 atoms): 727 s on 16 vCPUs (Intel Xeon).", "r²SCAN+rVV10 potentials and edges of a bulk crystal in our DFT code (4 atoms): 8 s on 16 vCPUs (AMD EPYC).", "HSE06 band edges of a bulk crystal in our DFT code (4 atoms): 6 s on 16 vCPUs (AMD EPYC).", "r²SCAN+rVV10 relaxation of a slab in our DFT code, 3 runs (120 to 264 atoms): 223 to 2,212 s each on 16 vCPUs (AMD EPYC, Intel Xeon).", "r²SCAN+rVV10 single point of a slab in our DFT code (264 atoms): 270 s on 60 vCPUs (AMD EPYC).", "r²SCAN+rVV10 single point of a slab in our DFT code, 2 runs (120 to 144 atoms): 115 to 154 s each on 16 vCPUs (AMD EPYC)."]}